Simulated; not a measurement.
{"series": "On the (111) face of a bixbyite oxide, a metal atom takes 3 Cl and then 1 NMe₃", "what_changes": "the compound", "about": "These values are gathered from the members' own records, and the series may have further members that aren't given here. A pair of members is compared in the methods that have both. The methods disagree on it if two put it in opposite orders, each by more than any stated margin, and it's otherwise too close to tell if one is within that margin. Signs are counted likewise. A percentage is null where the mean size is within the margin. Agreement between methods doesn't show that they're right.", "quantities": [{"quantity": "the energy of the whole removal from this site, in eV", "methods_and_checks": ["A model of a step in thermal atomic layer etching. Materials and reagents are varied systematically, so this pair needn't be a known or workable etch. Each value is the energy of its equation's right side less the left, so a large positive one is a very unfavourable step. What isn't in square brackets is a gas. Each gas is the one written molecule, though some would condense or form dimers, as those of Al and Ga do strongly. Plane-wave PAW DFT, with no zero-point terms. Learned potentials proposed the structures, r²SCAN+rVV10 converged them, and any other method is a single point on those. RPBE has no dispersion term, so can put a state that dispersion binds, as it does a large adsorbed molecule, far too high. This sort of step hasn't been checked against measurements on surfaces. With two or more ligands on the atom, one search alone can miss a far lower form. "], "members": [{"member": "In₂O₃", "note": "[surface] + 3 HCl + NMe₃ → [vacancy, 3 H] + InCl₃(NMe₃). Its own record lists a doubt.", "r²SCAN+rVV10": -2.94, "HSE06-D3(BJ)": -2.99, "rev-vdW-DF2": -2.72, "RPBE": -2.5, "ωB97M-V": -2.96}, {"member": "Y₂O₃", "note": "[surface] + 3 HCl + NMe₃ → [vacancy, 3 H] + YCl₃(NMe₃). Its own record lists a doubt.", "r²SCAN+rVV10": -1.95, "HSE06-D3(BJ)": -1.9, "rev-vdW-DF2": -1.74, "RPBE": -1.88, "ωB97M-V": -1.83}], "agreement": {"margin": 0.03, "all methods but RPBE": {"on_each_member's_sign": {"agree": 2, "disagree": 0}, "on_each_pair's_order": {"agree": 1, "disagree": 0}}, "all methods": {"on_each_member's_sign": {"agree": 2, "disagree": 0}, "on_each_pair's_order": {"agree": 1, "disagree": 0}}, "HSE06-D3(BJ) against r²SCAN+rVV10": {"on_each_member's_sign": {"agree": 2, "disagree": 0}, "on_each_pair's_order": {"agree": 1, "disagree": 0}, "mean_difference": 0.0, "mean_absolute_difference_as_percent_of_the_mean_size": 2.0, "mean_absolute_difference_in_changes_between_members_as_percent_of_their_mean_size": 10.1}, "rev-vdW-DF2 against r²SCAN+rVV10": {"on_each_member's_sign": {"agree": 2, "disagree": 0}, "on_each_pair's_order": {"agree": 1, "disagree": 0}, "mean_difference": 0.215, "mean_absolute_difference_as_percent_of_the_mean_size": 8.8, "mean_absolute_difference_in_changes_between_members_as_percent_of_their_mean_size": 1.0}, "ωB97M-V against r²SCAN+rVV10": {"on_each_member's_sign": {"agree": 2, "disagree": 0}, "on_each_pair's_order": {"agree": 1, "disagree": 0}, "mean_difference": 0.05, "mean_absolute_difference_as_percent_of_the_mean_size": 2.9, "mean_absolute_difference_in_changes_between_members_as_percent_of_their_mean_size": 14.1}, "RPBE against r²SCAN+rVV10": {"on_each_member's_sign": {"agree": 2, "disagree": 0}, "on_each_pair's_order": {"agree": 1, "disagree": 0}, "mean_difference": 0.255, "mean_absolute_difference_as_percent_of_the_mean_size": 10.4, "mean_absolute_difference_in_changes_between_members_as_percent_of_their_mean_size": 37.4}}}, {"quantity": "the energy of the whole removal from the bulk crystal, in eV", "methods_and_checks": ["A model of a step in thermal atomic layer etching. Materials and reagents are varied systematically, so this pair needn't be a known or workable etch. Each value is the energy of its equation's right side less the left, so a large positive one is a very unfavourable step. What isn't in square brackets is a gas. Each gas is the one written molecule, though some would condense or form dimers, as those of Al and Ga do strongly. Plane-wave PAW DFT, with no zero-point terms. Learned potentials proposed the structures, r²SCAN+rVV10 converged them, and any other method is a single point on those. RPBE has no dispersion term, so can put a state that dispersion binds, as it does a large adsorbed molecule, far too high. This sort of step hasn't been checked against measurements on surfaces. With two or more ligands on the atom, one search alone can miss a far lower form. "], "members": [{"member": "In₂O₃", "note": "[In's share of the crystal] + 3 HCl + NMe₃ → InCl₃(NMe₃) + 1.5 H₂O. Its own record lists a doubt.", "r²SCAN+rVV10": -1.71, "HSE06-D3(BJ)": -1.85, "rev-vdW-DF2": -1.79, "RPBE": -2.19, "ωB97M-V": -1.78}, {"member": "Y₂O₃", "note": "[Y's share of the crystal] + 3 HCl + NMe₃ → YCl₃(NMe₃) + 1.5 H₂O. Its own record lists a doubt.", "r²SCAN+rVV10": -0.54, "HSE06-D3(BJ)": -0.5, "rev-vdW-DF2": -0.49, "RPBE": -1.0, "ωB97M-V": -0.45}], "agreement": {"margin": 0.03, "all methods but RPBE": {"on_each_member's_sign": {"agree": 2, "disagree": 0}, "on_each_pair's_order": {"agree": 1, "disagree": 0}}, "all methods": {"on_each_member's_sign": {"agree": 2, "disagree": 0}, "on_each_pair's_order": {"agree": 1, "disagree": 0}}, "HSE06-D3(BJ) against r²SCAN+rVV10": {"on_each_member's_sign": {"agree": 2, "disagree": 0}, "on_each_pair's_order": {"agree": 1, "disagree": 0}, "mean_difference": -0.05, "mean_absolute_difference_as_percent_of_the_mean_size": 8.0, "mean_absolute_difference_in_changes_between_members_as_percent_of_their_mean_size": 15.4}, "rev-vdW-DF2 against r²SCAN+rVV10": {"on_each_member's_sign": {"agree": 2, "disagree": 0}, "on_each_pair's_order": {"agree": 1, "disagree": 0}, "mean_difference": -0.015, "mean_absolute_difference_as_percent_of_the_mean_size": 5.8, "mean_absolute_difference_in_changes_between_members_as_percent_of_their_mean_size": 11.1}, "ωB97M-V against r²SCAN+rVV10": {"on_each_member's_sign": {"agree": 2, "disagree": 0}, "on_each_pair's_order": {"agree": 1, "disagree": 0}, "mean_difference": 0.01, "mean_absolute_difference_as_percent_of_the_mean_size": 7.1, "mean_absolute_difference_in_changes_between_members_as_percent_of_their_mean_size": 13.7}, "RPBE against r²SCAN+rVV10": {"on_each_member's_sign": {"agree": 2, "disagree": 0}, "on_each_pair's_order": {"agree": 1, "disagree": 0}, "mean_difference": -0.47, "mean_absolute_difference_as_percent_of_the_mean_size": 41.8, "mean_absolute_difference_in_changes_between_members_as_percent_of_their_mean_size": 1.7}}}]}